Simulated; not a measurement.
{"series": "The slip by 1/2[1 -1 0] on (1 1 1), in the shuffle set in zinc-blende InSb, by biaxial strain", "what_changes": "the biaxial strain", "about": "These values are gathered from the members' own records, and the series may have further members that aren't given here. A pair of members is compared in the methods that have both. The methods disagree on it if two put it in opposite orders, each by more than any stated margin, and it's otherwise too close to tell if one is within that margin. Signs are counted likewise. A percentage is null where the mean size is within the margin. Agreement between methods doesn't show that they're right.", "quantities": [{"quantity": "the highest energy on the straight path, in mJ/m²", "methods_and_checks": [{"for": ["−2% of biaxial strain", "+2% of biaxial strain"], "about": "r²SCAN relaxed a member in the DFT code, with plane waves and PAW, and any other functional is a single point on that structure, scaled to its own volume but for HSE06 and TASK. The strain lies in the fault's plane, and the crystal is free along the normal. The energy of slip hasn't been checked against measurements. The effect of strain or of carriers hasn't been checked against measurements."}, {"for": ["none"], "about": "r²SCAN relaxed a member in the DFT code, with plane waves and PAW, and any other functional is a single point on that structure, scaled to its own volume but for HSE06 and TASK. The energy of slip hasn't been checked against measurements."}], "members": [{"member": "−2% of biaxial strain", "note": "In HSE06 the DFT code warned of gap_may_close. That is a numerical caution on a cell with little or no gap, and not a finding.", "r2SCAN": 695.0, "HSE06": 748.0, "PBEsol": 563.0, "LDA": 588.0}, {"member": "none", "note": "In HSE06 the DFT code warned of gap_may_close. That is a numerical caution on a cell with little or no gap, and not a finding.", "r2SCAN": 739.0, "HSE06": 778.0, "PBEsol": 617.0, "LDA": 647.0}, {"member": "+2% of biaxial strain", "note": "In HSE06 the DFT code warned of gap_may_close. That is a numerical caution on a cell with little or no gap, and not a finding.", "r2SCAN": 769.0, "HSE06": 805.0, "PBEsol": 651.0, "LDA": 683.0}], "agreement": {"margin": 5.0, "all methods": {"on_each_member's_sign": {"agree": 3, "disagree": 0}, "on_each_pair's_order": {"agree": 3, "disagree": 0}}, "HSE06 against r2SCAN": {"on_each_member's_sign": {"agree": 3, "disagree": 0}, "on_each_pair's_order": {"agree": 3, "disagree": 0}, "mean_difference": 42.7, "mean_absolute_difference_as_percent_of_the_mean_size": 5.8, "mean_absolute_difference_in_changes_between_members_as_percent_of_their_mean_size": 23.0}, "PBEsol against r2SCAN": {"on_each_member's_sign": {"agree": 3, "disagree": 0}, "on_each_pair's_order": {"agree": 3, "disagree": 0}, "mean_difference": -124.0, "mean_absolute_difference_as_percent_of_the_mean_size": 16.9, "mean_absolute_difference_in_changes_between_members_as_percent_of_their_mean_size": 18.9}, "LDA against r2SCAN": {"on_each_member's_sign": {"agree": 3, "disagree": 0}, "on_each_pair's_order": {"agree": 3, "disagree": 0}, "mean_difference": -95.0, "mean_absolute_difference_as_percent_of_the_mean_size": 12.9, "mean_absolute_difference_in_changes_between_members_as_percent_of_their_mean_size": 28.4}}}, {"quantity": "the highest energy on the path that relaxes sideways, in mJ/m²", "methods_and_checks": [{"for": ["−2% of biaxial strain", "+2% of biaxial strain"], "about": "r²SCAN relaxed a member in the DFT code, with plane waves and PAW, and any other functional is a single point on that structure, scaled to its own volume but for HSE06 and TASK. The strain lies in the fault's plane, and the crystal is free along the normal. The energy of slip hasn't been checked against measurements. The effect of strain or of carriers hasn't been checked against measurements."}, {"for": ["none"], "about": "r²SCAN relaxed a member in the DFT code, with plane waves and PAW, and any other functional is a single point on that structure, scaled to its own volume but for HSE06 and TASK. The energy of slip hasn't been checked against measurements."}], "members": [{"member": "−2% of biaxial strain", "note": "In HSE06 the DFT code warned of gap_may_close. That is a numerical caution on a cell with little or no gap, and not a finding.", "r2SCAN": 627.0, "HSE06": 689.0, "PBEsol": 486.0, "LDA": 504.0}, {"member": "none", "note": "In HSE06 the DFT code warned of gap_may_close. That is a numerical caution on a cell with little or no gap, and not a finding.", "r2SCAN": 671.0, "HSE06": 721.0, "PBEsol": 545.0, "LDA": 568.0}, {"member": "+2% of biaxial strain", "note": "In HSE06 the DFT code warned of gap_may_close. That is a numerical caution on a cell with little or no gap, and not a finding.", "r2SCAN": 702.0, "HSE06": 745.0, "PBEsol": 582.0, "LDA": 610.0}], "agreement": {"margin": 5.0, "all methods": {"on_each_member's_sign": {"agree": 3, "disagree": 0}, "on_each_pair's_order": {"agree": 3, "disagree": 0}}, "HSE06 against r2SCAN": {"on_each_member's_sign": {"agree": 3, "disagree": 0}, "on_each_pair's_order": {"agree": 3, "disagree": 0}, "mean_difference": 51.7, "mean_absolute_difference_as_percent_of_the_mean_size": 7.7, "mean_absolute_difference_in_changes_between_members_as_percent_of_their_mean_size": 25.3}, "PBEsol against r2SCAN": {"on_each_member's_sign": {"agree": 3, "disagree": 0}, "on_each_pair's_order": {"agree": 3, "disagree": 0}, "mean_difference": -129.0, "mean_absolute_difference_as_percent_of_the_mean_size": 19.4, "mean_absolute_difference_in_changes_between_members_as_percent_of_their_mean_size": 28.0}, "LDA against r2SCAN": {"on_each_member's_sign": {"agree": 3, "disagree": 0}, "on_each_pair's_order": {"agree": 3, "disagree": 0}, "mean_difference": -106.0, "mean_absolute_difference_as_percent_of_the_mean_size": 15.9, "mean_absolute_difference_in_changes_between_members_as_percent_of_their_mean_size": 41.3}}}]}